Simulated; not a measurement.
{"what": "One Cl atom of 5 eV hits Si(100)-(2×1), with one Br on each dimer atom, along the normal, as an ion from a plasma would", "aimed_at": "point 1 of an evenly scattered sequence", "series": "Other records change one of the energy, the projectile, the angle, the aim and the surface.", "method": "Born–Oppenheimer dynamics on r²SCAN forces from plane-wave PAW DFT in VASP, at a cutoff of 400 eV, with the PAW files Si_GW, H_GW, Br_GW and Cl_h, the Γ point, Gaussian smearing of 0.08 eV and no dipole correction. Our script moved the atoms by velocity Verlet, with a varying time step. The slab was relaxed in r²SCAN, to forces of 0.04 eV/Å, and starts at rest, with no thermal or zero-point motion. The Cl arrives as a neutral atom with 5 eV far from the surface, and stands for an ion that has been neutralised on its way in. It starts spin-polarised, and the total spin is free to change. The atoms at the slab's back are on weak springs, with friction and a mass of at least 16 daltons, so that they take up the shock as a deep solid would. Atoms over 6.1 Å to the side of the first contact have a weaker friction, which takes up what would have spread sideways, unless the projectile has touched them or they're off their sites. Spin-polarised states are tried as atoms come loose. They're also tried every 70 steps while a bond is broken. If a trial's state is lower, and the atom or group that gains the moment is loose, that gets the difference back as motion, having been pulled back by too high a state. Otherwise the difference is lost. Whatever comes clear of the slab is taken out of the cell, and its energy is corrected for the rest of its way by calculating it and the slab apart. The run ends 60 fs after the last atom had 1 eV or was on its way out, or at a limit of time or steps. It goes on for up to 510 fs after the hardest collision while a halogen, or a projectile heavier than He, is driven in and most of the energy is potential, since it may then rebound. If a bond has changed, an atom other than H is over 2 Å from its place, or the slab has gained or lost an atom, it's then relaxed with its back held, which is a sudden quench.", "surface": "The slab was cut from the bulk crystal, with 7 atomic layers and an H-capped back. The lowest 2 layers and their H are held. For this impact it was repeated sideways, to 2 times the area and thickened by 2.7 Å of its crystal. The cell is Si₁₄₄Br₁₆H₃₂, over 236 Å², and 13.7 Å thick. Here only 64 atoms count as its back, and the rest are free.", "known_errors": "This is one trajectory, and no yield or mean. The first collision changes smoothly with the aim and the energy, but what leaves and what damage stays can change wholly with a shift of a few tenths of an Å, as a real surface's vibrations would bring. The surface is undamaged, where one under a plasma is soon disordered. The electrons stay in their ground state, so an ion's neutralisation energy and any heating of the electrons are left out. The usual cells' sizes and frictions were tested with the learned potential NEP89 and a ZBL repulsion, on 780 impacts of Ar at 25 to 75 eV on 13 surfaces, against cells of about 800 to 1,500 atoms, which for the amorphous ones were wider but no deeper. The projectile's fate was the same in 97%, and the energy that it kept differed by a mean 0.4% of the impact's. Where either cell lost an atom off its top, both lost as many in about 70%. The counts of broken bonds differed by 28% of their mean. This sort of impact hasn't been checked against measurements.", "depths": "Depths count down from the host's top, which is the highest atom of its own elements in the slab at rest, outside any loose molecule, and are negative above that. Bonds are judged by distance.", "first_atoms_near_the_line_of_flight_in_r²SCAN": [{"atom": "Br", "depth_Å": -2.1, "off_the_line_by_Å": 0.93, "bonded_to": "1 Si", "its_shortest_bond_Å": 2.22, "Bader_charge_e": -0.65}, {"atom": "Si", "depth_Å": 0.0, "off_the_line_by_Å": 0.7, "bonded_to": "3 Si and 1 Br", "its_shortest_bond_Å": 2.22, "Bader_charge_e": 0.69}, {"atom": "Si", "depth_Å": 1.2, "off_the_line_by_Å": 1.33, "bonded_to": "4 Si", "its_shortest_bond_Å": 2.35}, {"atom": "Si", "depth_Å": 2.69, "off_the_line_by_Å": 1.8, "bonded_to": "4 Si", "its_shortest_bond_Å": 2.33}], "outcome_in_r²SCAN": "The Cl is reflected, and keeps 1.36 eV (27.2% of its energy). Nothing else leaves within 483 fs. No bond is left broken or new.", "the_trajectory_in_r²SCAN": {"fs": 483, "steps": 175, "the_projectile's_greatest_depth_Å": -3.42, "its_closest_approaches_Å": {"Br": 1.87}, "what_came_clear": [{"what": "Cl", "through": "the top", "clear_after_fs": 237, "kinetic_energy_far_away_eV": 1.36, "degrees_from_the_normal": 52, "turned_by_degrees": 128, "cost_of_the_rest_of_its_way_when_taken_out_eV": 0.3}], "greatest_kinetic_energy_of_one_of_the_slab's_atoms_eV": {"Si": {"in_the_trajectory": 0.23, "from_a_head-on_collision_of_two_free_atoms": 4.93}, "Br": {"in_the_trajectory": 2.5, "from_a_head-on_collision_of_two_free_atoms": 4.26}}, "where_the_energy_is_at_the_end_eV": {"the_motion_of_all_that_left": 1.36, "the_motion_of_all_that_stayed": 1.37, "potential_energy": 1.58, "taken_up_by_friction": 0.71, "lost_by_the_total's_error": -0.04}, "some_steps": {"columns": ["fs", "the projectile's depth, Å", "its kinetic energy, eV", "its nearest atom, Å", "the slab's kinetic energy, eV", "the potential energy, eV"], "rows": [[1.3, -5.88, 5.29, "Br 3.89", 0.0, -0.29], [13.0, -5.25, 5.36, "Br 3.29", 0.0, -0.35], [24.7, -4.62, 5.38, "Br 2.69", 0.01, -0.35], [36.6, -3.99, 4.38, "Br 2.12", 0.05, 0.61], [47.3, -3.58, 1.66, "Br 1.87", 0.73, 2.68], [56.3, -3.44, 1.62, "Br 2.04", 2.02, 1.38], [75.3, -3.43, 2.13, "Br 2.95", 2.63, 0.28], [93.8, -3.48, 2.11, "Br 2.95", 2.39, 0.53], [133.1, -3.71, 1.76, "Br 2.43", 1.85, 1.42], [174.6, -4.45, 1.74, "Br 2.74", 1.32, 1.93], [195.1, -4.91, 1.69, "Br 3.20", 0.94, 2.33], [237.0, -5.8, 1.66, "Br 4.17", 0.91, 2.37], [279.0, null, null, null, 1.52, 1.97], [447.0, null, null, null, 1.49, 1.56]]}}, "the_hardest_collision": {"about": "The step with the greatest force on the projectile, before anything had left. Its potential energy counts from the slab at rest and the projectile far away, and is a single point in each method on r²SCAN's structures. ", "fs": 47.3, "depth_Å": -3.58, "nearest_atom": "Br", "distance_Å": 1.87, "r²SCAN_force_eV_per_Å": 11.7, "the_projectile's_kinetic_energy_eV": 1.66, "potential_energy_eV": {"r²SCAN": 2.68, "r²SCAN+rVV10": 2.56, "PBEsol": 1.98, "RPBE": 2.82}, "the_methods'_spread": "0.84 eV, which is 17% of the impact's energy"}, "starting_structure": {"about": "36 atoms at and beneath the first contact, relaxed in r²SCAN. All places are in Cartesian Å, with x and y from the aim, and z from the host's top. The line of flight crosses x = y = 0 at z = 4.09.", "cell": [[10.872, 10.872, 0.0], [-10.872, 10.872, 0.0], [0.0, 0.0, 27.7]], "r²SCAN_gap_on_these_k-points_eV": 1.2, "atoms": ["Br 0.93 0.06 2.10", "Br -1.79 -2.66 2.10", "Br -1.81 2.79 2.10", "Br 3.63 -2.65 2.10", "Br -4.53 0.07 2.10", "Br 3.64 2.78 2.10", "Br 0.91 -5.36 2.10", "Br 0.91 5.51 2.10", "Si 0.41 0.57 0.00", "Si -1.30 2.28 -0.01", "Si -2.31 -2.15 0.00", "Si -4.01 -0.44 -0.01", "Si 3.13 3.29 0.00", "Si 1.42 5.00 -0.01", "Si 4.14 -3.16 -0.01", "Si 1.42 -5.87 -0.01", "Si -0.51 -1.23 -1.20", "Si 2.21 1.49 -1.20", "Si -3.23 -3.94 -1.20", "Si -3.09 1.36 -1.21", "Si -0.38 4.08 -1.21", "Si 2.34 -4.08 -1.21", "Si 5.06 -1.36 -1.21", "Si -5.81 -1.36 -1.21", "Si 0.91 -2.65 -2.45", "Si 3.63 0.07 -2.45", "Si -4.52 2.79 -2.45", "Si -1.80 -5.37 -2.45", "Si -1.80 0.06 -2.69", "Si 0.92 2.78 -2.69", "Si -4.52 -2.66 -2.69", "Si 2.28 -1.29 -3.84", "Si -0.44 -4.01 -3.84", "Si -0.44 1.42 -4.02", "Si -3.16 -1.30 -4.02", "Si 0.95 0.03 -5.29"]}, "run_times": ["r²SCAN relaxation in VASP (192 atoms): 1,240 s on 32 vCPUs (AMD EPYC).", "single points of a free atom or molecule in VASP, in several spin states (r²SCAN) (1 atoms): 28 s on 16 vCPUs (AMD EPYC).", "a leg of a r²SCAN trajectory in VASP, 8 runs (193 atoms): 7,190 to 13,247 s each on 32 vCPUs (AMD EPYC, Intel Xeon).", "single points in VASP (r²SCAN, r²SCAN+rVV10, PBEsol, RPBE), 2 runs (192 to 193 atoms): 563 to 2,408 s each on 32 vCPUs (AMD EPYC, Intel Xeon).", "single points of a free atom or molecule in VASP, in several spin states (r²SCAN, r²SCAN+rVV10, PBEsol, RPBE) (1 atoms): 68 s on 16 vCPUs (AMD EPYC).", "r²SCAN relaxation in VASP, after an impact (192 atoms): 1,048 s on 32 vCPUs (Intel Xeon).", "r²SCAN single point in VASP, with Bader's charges by critic2 (192 atoms): 284 s on 32 vCPUs (AMD EPYC)."]}